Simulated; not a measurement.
{"formula": "CaAcAl3O7", "space_group": "Cmm2", "property": "orbital make-up of the electronic states", "method": {"name": "r²SCAN, with Löwdin's projections of the states", "program": "our DFT code", "known_error": "In our tests on 61 crystals, our DFT code and VASP agreed within 0.05 eV on a centre and 1 point on a share nine times in ten, but another choice of orbitals often changes a share by 10 to 60% of itself, and typically moves a centre by 0.1 eV, or by 0.3 for an early metal's d and 0.7 for a metal's p."}, "notes": ["Our DFT code projects the states on free atoms' orbitals, made orthogonal by Löwdin's method, and our own script averages over energy, so counts and shares are approximate.", "A shell's centre is the mean energy of the middle 80% of its filled states, over all its element's atoms, and its marks are the means around their 10% and 90% points. Its count includes its share of the bonds, so a formally empty shell has one too.", "What a shell has below the lowest energy that is counted, as in the 2s bands of N, O and F, is left out, so its count can be short.", "Energies are from the valence-band top, and states are counted down to −12 eV. A shell may have gaps between its marks, so its centre is a mean and needn't be a level. Weight in a distant band can pull a mark far out, and the centre too.", "The shares of the highest filled and the lowest empty state are means over any states that are degenerate with them. Those within 0.3 eV can differ, since a flatter band nearby can outweigh that state.", "The empty d shell of Ca is projected on for the shares, and not for the counts.", "The d shells of Ca and Ac are wide enough to take in part of the neighbours' states, so their weight in the filled states can be too high.", "The f shell of Ac is empty in the free atom, so its count is mixed in from other states, and its weight in the filled states depends much on the projection.", "The values leave out spin–orbit coupling.", "The remaining notes are on the crystal's structure and ground state.", "The gap in r²SCAN is typically 20 to 30% too narrow, by our tests."], "caution": "Some of these results are doubtful; see the notes after them.", "structure": {"cell": {"a": 10.909, "b": 11.333, "c": 5.221}, "sites": [["Ca", "4d", 0.1573, 0, 0], ["Al", "4c", 0.25, 0.25, 0.469], ["Al", "4d", 0.35, 0, 0.445], ["Al", "4e", 0, 0.1364, 0.5189], ["Ac", "4e", 0, 0.334, 0.9768], ["O", "2a", 0, 0, 0.6719], ["O", "2b", 0, 0.5, 0.3224], ["O", "4d", 0.3524, 0, 0.7773], ["O", "4e", 0, 0.1344, 0.1868], ["O", "8f", 0.124, 0.2127, 0.6601], ["O", "8f", 0.2122, 0.3757, 0.2843]], "relaxed_in": "r²SCAN", "starting_structure": "a guess, made by putting other elements into another crystal's structure, and relaxing or resizing it with learned potentials"}, "values": {"filled_shells": {"Al 3p": {"electrons_per_atom": 0.7, "centre_eV": -2.92, "lower_mark_eV": -4.4, "upper_mark_eV": -1.4}, "Ac 6d": {"electrons_per_atom": 1.0, "centre_eV": -2.18, "lower_mark_eV": -4.2, "upper_mark_eV": -0.7}, "Ac 5f": {"electrons_per_atom": 0.4, "centre_eV": -1.83, "lower_mark_eV": -4.4, "upper_mark_eV": -0.4}, "O 2p": {"electrons_per_atom": 5.2, "centre_eV": -1.85, "lower_mark_eV": -4.0, "upper_mark_eV": -0.5}}, "shares_within_0.3_eV_of_the_valence_band_top_percent": {"O 2p": 92, "Ac 5f": 1, "Al 3p": 1, "Ca 3d": 1, "Ac 6d": 1, "the rest": 4}, "shares_within_0.3_eV_of_the_conduction_band_bottom_percent": {"Ac 6d": 8, "O 2p": 6, "Ca 3d": 3, "Al 3p": 2, "Ac 5f": 1, "the rest": 79}, "shares_of_the_highest_filled_state_percent": {"O 2p": 92, "Ac 5f": 2, "Al 3p": 1, "Ac 6d": 1, "the rest": 5}, "shares_of_the_lowest_empty_state_percent": {"Ac 6d": 6, "O 2p": 4, "Ca 3d": 3, "Al 3p": 1, "Ac 5f": 1, "the rest": 85}}, "ground_state": {"method": "r²SCAN", "program": "our DFT code", "energy_above_hull_meV_per_atom": 1, "magnetic_order": "none"}, "notes_on_the_results": {"notes": ["The rest of the states lies in shells that aren't named, such as most elements' outer s, or in no orbital, as between the atoms. At the conduction-band bottom it is so large that the named shells are a poor description. Most metals' empty p shells aren't projected on, so their neighbours' counts and shares take in part of that weight."]}, "run_times": {"this_property": ["Our DFT code, r²SCAN single point with density of states, 2 runs (24 atoms, 80 k-points, 539-point k-mesh for the density of states): 92 to 96 s each on 16 vCPUs (Intel Xeon).", "Of these, the runs added for the analysis of the shells (methods run: r²SCAN) used 25 vCPU-minutes.", "Of these, the runs added for the analysis of the band edges (methods run: r²SCAN) used 26 vCPU-minutes.", "A calculation may also rest on runs that weren't added for it."]}}